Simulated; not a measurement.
{"formula": "Ca3WN3", "space_group": "Cmcm", "property": "orbital make-up of the electronic states", "method": {"name": "r²SCAN, with Löwdin's projections of the states", "program": "our DFT code", "known_error": "In our tests on 61 crystals, our DFT code and VASP agreed within 0.05 eV on a centre and 1 point on a share nine times in ten, but another choice of orbitals often changes a share by 10 to 60% of itself, and typically moves a centre by 0.1 eV, or by 0.3 for an early metal's d and 0.7 for a metal's p."}, "notes": ["Our DFT code projects the states on free atoms' orbitals, made orthogonal by Löwdin's method, and our own script averages over energy, so counts and shares are approximate.", "A shell's centre is the mean energy of the middle 80% of its filled states, over all its element's atoms, and its marks are the means around their 10% and 90% points. Its count includes its share of the bonds, so a formally empty shell has one too.", "What a shell has below the lowest energy that is counted, as in the 2s bands of N, O and F, is left out, so its count can be short.", "Energies are from the Fermi level, and states are counted down to −12 eV. A shell may have gaps between its marks, so its centre is a mean and needn't be a level. Weight in a distant band can pull a mark far out, and the centre too.", "Densities of states are of both spins, and are converged to about 5%, except beside narrow peaks and in dips. Those at the Fermi level are averaged over about 0.1 eV, so beside a steep edge they take in its tail.", "The rest of the states lies in shells that aren't named, such as most elements' outer s, or in no orbital, as between the atoms. Most metals' empty p shells aren't projected on, so their neighbours' counts and shares take in part of that weight.", "The empty d shell of Ca is projected on for the shares, and not for the counts.", "The d shell of Ca is wide enough to take in part of the neighbours' states, so its weight at the Fermi level can be too high.", "These states are calculated without spin–orbit coupling, which would split W 5d."], "caution": "The crystal's structure or ground state is in some doubt; see the notes after the results.", "structure": {"cell": {"a": 8.582, "b": 10.424, "c": 5.167}, "sites": [["Ca", "4c", 0, 0.11, 0.25], ["Ca", "8g", 0.2132, 0.3873, 0.25], ["W", "4c", 0, 0.694, 0.25], ["N", "4c", 0, 0.8741, 0.25], ["N", "8g", 0.2011, 0.6209, 0.25]], "relaxed_in": "r²SCAN", "starting_structure": "a guess, made by putting other elements into another crystal's structure, and relaxing or resizing it with learned potentials"}, "values": {"filled_shells": {"W 5d": {"electrons_per_atom": 4.2, "centre_eV": -4.35, "lower_mark_eV": -5.9, "upper_mark_eV": -1.6}, "N 2p": {"electrons_per_atom": 4.5, "centre_eV": -4.36, "lower_mark_eV": -5.8, "upper_mark_eV": -3.2}}, "states_at_the_fermi_level_per_eV_per_atom": 0.34, "mean_states_per_eV_per_atom_in_ranges_from_the_fermi_level": {"−1.5 to 0 eV": 0.096, "−0.3 to 0 eV": 0.29, "0 to 0.3 eV": 0.46, "0 to 1.5 eV": 0.48}, "shares_at_the_fermi_level_percent": {"Ca 3d": 46, "W 5d": 34, "N 2p": 12, "the rest": 8}, "states_at_the_fermi_level_per_eV_per_atom_of_its_element": {"Ca 3d": 0.37, "W 5d": 0.81, "N 2p": 0.099}}, "ground_state": {"method": "r²SCAN", "program": "our DFT code", "energy_above_hull_meV_per_atom": 22, "magnetic_order": "ferromagnetic", "kind_of_order_is_decided_in_this_method": false}, "notes_on_the_results": {"notes": ["Within 1.5 eV of the Fermi level the density of states, per eV and atom and averaged over about 0.1 eV, is highest (0.73) at +0.90 eV. It stays above half of that from +0.03 to +1.18 eV. Unaveraged, it is under 0.002, as in a gap or a very light band, from about −2.13 to −0.63 eV.", "The remaining notes are on the crystal's structure and ground state.", "Learned potentials relaxed some other structures of this formula and put them higher, and DFT didn't calculate them, so one may still be lower.", "The magnetic order is undecided, since a rougher run with opposed spins, which are slight within the atomic spheres, ended near or below parallel spins and wasn't followed up. DFT often gives a metal weak moments that the real one lacks, so this one's may not be real."]}, "run_times": {"this_property": ["Our DFT code, r²SCAN single point with density of states, 2 runs (14 atoms, 252 k-points, 1,300-point k-mesh for the density of states, spin-polarised): 52 to 73 s each on 16 vCPUs (AMD EPYC).", "Of these, the runs added for the analysis of the shells (methods run: r²SCAN) used 14 vCPU-minutes.", "Of these, the runs added for the analysis of the Fermi level (methods run: r²SCAN) used 19 vCPU-minutes.", "A calculation may also rest on runs that weren't added for it."]}}